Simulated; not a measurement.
{"formula": "TaMnNi6", "space_group": "P4/mmm", "property": "magnetic ground state among collinear orders", "method": {"name": "r²SCAN", "program": "dft", "known_error": "On metals of V to Ni other than oxides and halides in our tests, it told rightly whether a magnet has a net moment or is an antiferromagnet in 82 of 96, made strong magnets' net moments 14% too large on average, and gave moments to 13 of 22 that have no magnetic order. Its competing phases and elements may have used any of our builds. Put on one zero, their energies agreed within 0.13 meV per atom in nine of ten, but about one magnetic run in fifty ended in another state."}, "notes": ["The moments are spins alone, and a site's is that within a sphere whose radius is about 0.4 of its atom's shortest bond.", "A label such as Ni1 counts that element's sites, in the structure's order.", "The values with spin–orbit coupling rest on a further run, with no atom moved and the spins started along c. All the others leave it out.", "Moments that are too large can reverse the polarisation's sign, as they do in iron.", "In our tests r²SCAN made most magnetic metals' net moments too large, a few by over half. A weak moment can be several times too large, and even a large one may not be real."], "caution": "Some of these results are doubtful; see the notes after them.", "values": {"magnetic_order": "ferromagnetic", "kind_of_order_is_decided_in_this_method": true, "net_moment_μB_per_formula_unit": 4.92, "magnetisation_T": 0.62, "site_moments_μB": {"Ta": -0.06, "Mn": 3.76, "Ni1": 0.23, "Ni2": 0.22}, "spin_polarisation_at_fermi_level_percent": -34, "with_spin_orbit": {"sizes_of_spin_moments_μB": {"Mn": 3.77, "Ni": 0.23}, "net_spin_moment_μB_per_formula_unit": 4.97}, "without_it_on_the_same_k_points": {"sizes_of_spin_moments_μB": {"Mn": 3.77, "Ni": 0.23}, "net_spin_moment_μB_per_formula_unit": 4.98}, "list_of_orders": [{"order": "parallel spins", "energy_meV_per_magnetic_atom": 0}, {"order": "spins opposed in none of the Mn–Mn pairs at 3.58 Å and 1/4 at 5.09 Å", "energy_meV_per_magnetic_atom": 35}, {"order": "spins opposed in none of the Mn–Mn pairs at 3.58 Å and half at 5.09 Å", "energy_meV_per_magnetic_atom": 79}, {"order": "spins opposed in none of the Mn–Mn pairs at 3.58 Å and all at 5.09 Å", "energy_meV_per_magnetic_atom": 106}, {"order": "spins opposed in all of the Mn–Mn pairs at 3.58 Å and none at 5.09 Å", "energy_meV_per_magnetic_atom": 114}]}, "structure": {"cell": {"a": 5.091, "c": 3.581}, "sites": [["Ta", "1a", 0, 0, 0], ["Mn", "1c", 0.5, 0.5, 0], ["Ni", "2f", 0, 0.5, 0], ["Ni", "4k", 0.2512, 0.2512, 0.5]], "relaxed_in": "r²SCAN", "starting_structure": "a guess, made by putting other elements into another crystal's structure, and relaxing or resizing it with learned potentials"}, "ground_state": {"method": "r²SCAN", "program": "dft", "energy_above_hull_meV_per_atom": 11}, "notes_on_the_results": {"notes": ["By their coarse meshes of k-points, the list's energies can be several meV off.", "The polarisation is averaged over about 0.1 eV, and is negative since it favours the minority spin.", "This is the lowest state found from eight collinear starts. The list's distances and energies, per Mn, are from rougher runs with fewer k-points, on the structure relaxed from parallel spins. With the two compared states relaxed and with the full k-points, the best other state of short period (spins opposed in none of the pairs at 3.58 Å and half at 5.09 Å) lies 73 meV per Mn higher. An order that turns over less often, as with two layers up and two down, or unevenly, as with one spin in four, lies closer to parallel spins, at +27 meV per Mn with the full k-points, but isn't counted as the best other state. The list leaves out further states, from +118 up."]}}